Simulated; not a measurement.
{"formula": "K4Sr2TiAs4", "space_group": "Cc", "property": "orbital make-up of the electronic states", "method": {"name": "r²SCAN+rVV10, with Löwdin's projections of the states", "program": "our DFT code", "known_error": "In our tests on 61 crystals, our DFT code and VASP agreed within 0.05 eV on a centre and 1 point on a share nine times in ten, but another choice of orbitals often changes a share by 10 to 60% of itself, and typically moves a centre by 0.1 eV, or by 0.3 for an early metal's d and 0.7 for a metal's p."}, "notes": ["Our DFT code projects the states on free atoms' orbitals, made orthogonal by Löwdin's method, and our own script averages over energy, so counts and shares are approximate.", "A shell's centre is the mean energy of the middle 80% of its filled states, over all its element's atoms, and its marks are the means around their 10% and 90% points. Its count includes its share of the bonds, so a formally empty shell has one too.", "Energies are from the valence-band top, and states are counted down to −17 eV. A shell may have gaps between its marks, so its centre is a mean and needn't be a level. Weight in a distant band can pull a mark far out, and the centre too.", "The shares of the highest filled and the lowest empty state are means over any states that are degenerate with them. Those within 0.3 eV can differ, since a flatter band nearby can outweigh that state.", "The rest of the states lies in shells that aren't named, such as most elements' outer s, or in no orbital, as between the atoms. At the lowest empty state it is so large that the named shells are a poor description. Most metals' empty p shells aren't projected on, so their neighbours' counts and shares take in part of that weight.", "The empty d shell of Sr is projected on for the shares, and not for the counts.", "The d shell of Sr is wide enough to take in part of the neighbours' states, so its weight in the filled states can be too high.", "The remaining notes are on the crystal's structure and ground state.", "The gap in r²SCAN+rVV10 is typically 20 to 30% too narrow, by our tests."], "values": {"filled_shells": {"K 3p": {"electrons_per_atom": 6.0, "centre_eV": -14.24, "lower_mark_eV": -14.5, "upper_mark_eV": -14.0}, "Ti 3d": {"electrons_per_atom": 2.7, "centre_eV": -1.1, "lower_mark_eV": null, "upper_mark_eV": -0.7}, "As 4s": {"electrons_per_atom": 1.7, "centre_eV": -9.08, "lower_mark_eV": -9.5, "upper_mark_eV": -8.9}, "As 4p": {"electrons_per_atom": 4.6, "centre_eV": -0.98, "lower_mark_eV": -2.0, "upper_mark_eV": -0.2}}, "shares_within_0.3_eV_of_the_valence_band_top_percent": {"As 4p": 84, "Sr 4d": 9, "Ti 3d": 2, "the rest": 6}, "shares_within_0.3_eV_of_the_conduction_band_bottom_percent": {"Ti 3d": 37, "Sr 4d": 16, "As 4p": 5, "As 4s": 5, "the rest": 37}, "shares_of_the_highest_filled_state_percent": {"As 4p": 89, "Sr 4d": 6, "Ti 3d": 1, "the rest": 4}, "shares_of_the_lowest_empty_state_percent": {"Ti 3d": 34, "As 4s": 9, "Sr 4d": 5, "As 4p": 2, "the rest": 49}}, "structure": {"cell": {"a": 10.263, "b": 17.604, "c": 7.718, "beta": 93.61}, "sites": [["K", "4a", 0, 0.0699, 0], ["K", "4a", 0.0176, 0.2647, 0.8514], ["K", "4a", 0.0988, 0.4277, 0.5703], ["K", "4a", 0.3027, 0.3572, 0.0409], ["Sr", "4a", 0.103, 0.2332, 0.3435], ["Sr", "4a", 0.3079, 0.0262, 0.3572], ["Ti", "4a", 0.3054, 0.1649, 0.7442], ["As", "4a", 0.1129, 0.0964, 0.6098], ["As", "4a", 0.2942, 0.1574, 0.0667], ["As", "4a", 0.312, 0.2965, 0.6388], ["As", "4a", 0.5051, 0.0973, 0.6603]], "relaxed_in": "r²SCAN+rVV10", "starting_structure": "a guess, made by putting other elements into another crystal's structure, and relaxing or resizing it with learned potentials"}, "ground_state": {"method": "r²SCAN+rVV10", "program": "our DFT code", "energy_above_hull_meV_per_atom": 0, "magnetic_order": "none"}, "notes_on_the_results": {"notes": ["Part of Ti 3d lies far down, among the s bands, which pull its lower mark down to −3.8 eV, so that isn't given as a value.", "The highest energy at which K 3p holds most of the states is −13.93 eV, and the next band begins 4.25 eV above that."]}, "run_times": {"this_property": ["Our DFT code, r²SCAN+rVV10 single point with density of states, 2 runs (22 atoms, 36 k-points, 392-point k-mesh for the density of states): 5.1 to 7.9 min each on 16 vCPUs (Intel Xeon).", "Of these, the runs added for the analysis of the shells (methods run: r²SCAN+rVV10) used 2.1 vCPU-hours.", "Of these, the runs added for the analysis of the band edges (methods run: r²SCAN+rVV10) used 81 vCPU-minutes.", "A calculation may also rest on runs that weren't added for it."]}}